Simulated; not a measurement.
{"formula": "BaSc2Pd9", "space_group": "R-3m", "property": "Bader charges", "method": {"name": "r²SCAN, with Bader's analysis of the density", "program": "our DFT code", "known_error": "In our tests on over 100 crystals, our DFT code's and VASP's mean charges of an element differed by 0.01 e in the median, and by about 0.3 e at most, in perchlorates, where our DFT code's match a calculation with all the electrons."}, "notes": ["Sites are numbered by element in the order of the structure's list, and are given only where an element's atoms differ by 0.05 e or more.", "A Bader charge is not an oxidation state: in a salt it's usually smaller, and in an alloy it also counts how the atoms share the space.", "Our own script averages the atoms' charges, and gives any maximum of the density on a bond between two like atoms of a non-metal or metalloid to those atoms.", "Electrons between the atoms, as in an electride, count as an atom's unless the density has a maximum there."], "values": {"mean_charges_e": {"Ba": 1.24, "Sc": 1.68, "Pd": -0.51}, "charges_of_unlike_sites_e": {"Pd1": -0.59, "Pd2": -0.31, "Pd3": -0.57}, "mean_basin_volumes_Å3": {"Ba": 22.6, "Sc": 12.0, "Pd": 19.0}}, "structure": {"cell": {"a": 5.361, "c": 26.248}, "sites": [["Ba", "3a", 0, 0, 0], ["Sc", "6c", 0, 0, 0.144], ["Pd", "3b", 0, 0, 0.5], ["Pd", "6c", 0, 0, 0.3334], ["Pd", "18h", 0.1637, 0.8363, 0.2446]], "relaxed_in": "r²SCAN", "starting_structure": "a guess, made by putting other elements into a known structure and scaling its cell"}, "ground_state": {"method": "r²SCAN", "program": "our DFT code", "energy_above_hull_meV_per_atom": 189, "magnetic_order": "none"}, "run_times": {"this_property": ["Our DFT code, r²SCAN single point with Bader charges (12 atoms, 500 k-points): 37 s on 4 vCPUs (AMD EPYC)."]}}